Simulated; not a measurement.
{"material": "Pm-3m SrTiO₃(110) on P-62m CaP(10-10)", "family": "junctions of semiconductors and insulators", "design": {"substrate": "CaP", "film": "SrTiO3", "fit": 1}, "method": "One abrupt interface between two stoichiometric slabs in vacuum, at 0 K, with the film strained to the substrate. Indices are on the axes of each space group's standard setting. Each crystal was relaxed beforehand in r²SCAN+rVV10 in VASP. The learned potential PET-MAD ranked its faces and endings, and with D3 chose the arrangement, and but for magnetic metals and some other magnets set the film's thinning and inner displacements and each slab's far face, which DFT holds as they are. r²SCAN+rVV10 in our DFT code (PAW, 480 eV, dipole correction) relaxed up to 6 Å on each side of the interface, and the same atoms of each slab alone, for up to three pairs of endings. The values are those of the pair with the highest work of separation less the cost of its two cuts, which is the potential's less what the bare slabs gain in DFT. Band edges are those of the unstrained bulk crystals in HSE06, plus any spin–orbit shift from r²SCAN in VASP, lined up by the atoms' potentials in each slab's middle, and followed to the interface along any field there.", "check_against_measurements": {"summary": "The valence offsets were compared with published measurements on 103 pairs, whatever face was measured, and the conduction offsets on 40, many of them derived from measured gaps. They were 0.91 and 0.93 eV off (root mean square). Half of the valence offsets were within 0.38 eV, but 19 missed by over 1 eV, and the worst by 3.9 eV. Sorted afterwards, those with a face that is said to be made neutral by a partly filled plane, or with a warning of a field, did no better than predicting no change, and those with a gap of over 6 eV were about 1.2 eV off. The work and the dipole are unchecked. About a fifth of the library was added after this comparison: most of its magnets, ordered alloys and semimetals, every crystal of over 24 atoms, and those with Pr, Nd or a noble gas.", "properties": {"valence offset": {"bar": "missed, with a mean error in a change of 0.92 eV, against a bar of 0.35 and 1.76 for predicting no change", "least_change_taken_as_resolved": "0.95 eV"}, "conduction offset": {"bar": "missed, with a mean error in a change of 0.70 eV, against a bar of 0.35 and 1.42 for predicting no change", "least_change_taken_as_resolved": "0.95 eV"}}}, "warnings": ["Nothing tests how far the two crystals would react in time, or whether this interface could be grown. Other faces, endings or oxygen contents can give very different values."], "caution": "Some of these results are doubtful; see the notes after them.", "substrate": {"formula": "CaP", "space_group": "P-62m", "lattice_lengths_A": [7.626, 7.626, 5.704], "face": "(10-10)", "cells_in_the_ending": 1, "outer_planes_before_relaxing": "CaP₂, Ca at 0.3 Å, Ca₂P₂ at 2.4 Å", "on_the_relaxed_bare_face": "each element's outermost atom lies at a depth of 0.0 Å for Ca and 0.0 Å for P", "hse06_gap_eV": 1.03, "r2scan_rvv10_gap_without_spin_orbit_coupling_eV": 0.59, "spin_orbit_coupling_included": false, "bare_ionisation_energy_eV": 3.34, "bare_electron_affinity_eV": 2.31}, "film": {"formula": "SrTiO3", "space_group": "Pm-3m", "lattice_lengths_A": [3.902, 3.902, 3.902], "face": "(110)", "cells_in_the_ending": 1, "outer_planes_before_relaxing": "O, SrTiO at 1.4 Å, O₂ at 2.8 Å (the cut goes through a plane of O₂, and leaves it partly filled, with O)", "on_the_relaxed_bare_face": "each element's outermost atom lies at a depth of 0.0 Å for O, 1.0 Å for Ti and 1.1 Å for Sr", "note": "The lattice lengths are the unstrained crystal's, and the bare levels the strained film's.", "hse06_gap_eV": 3.34, "r2scan_rvv10_gap_without_spin_orbit_coupling_eV": 2.27, "spin_orbit_coupling_included": true, "bare_ionisation_energy_eV": 7.14, "bare_electron_affinity_eV": 3.81}, "fit": "2 cells of SrTiO₃(110) on 1 of CaP(10-10), with [1-10] along [0001], in 43.5 Å² and 118 atoms; the film is strained by +3.4% and −2.3% in the plane and −0.1% along its normal", "values": {"valence_offset_eV": -2.4, "conduction_offset_eV": -0.1, "work_of_separation_J_per_m2": 1.24, "shortest_distance_across_A": 1.68, "interface_dipole_eV": 1.4, "alignment": "between types I and II, as the two conduction edges are nearly level"}, "standard_errors": {"valence_offset_eV": 0.05, "conduction_offset_eV": 0.05, "interface_dipole_eV": 0.05}, "definitions": {"valence_offset_eV": "The film's valence edge less the substrate's.", "conduction_offset_eV": "The film's conduction edge less the substrate's.", "work_of_separation_J_per_m2": "The energy to part the interface into two relaxed slabs, with the film still strained.", "shortest_distance_across_A": "The shortest distance between an atom of the substrate and one of the film.", "interface_dipole_eV": "How far joining raises the film's levels against the substrate's, from where a common vacuum level puts them.", "standard_errors": "Rough allowances for tied endings, a field in a slab, charge in r²SCAN's bands or a semimetal's gap on the k-mesh. They aren't statistical, and leave out the method's own error."}, "search": ["the learned potential PET-MAD, with D3's dispersion, relaxed 32 placings, and has a work of separation of 1.46 J/m² for this one", "CaP ends, before relaxing and in one cell of its face, in CaP₂, Ca at 0.3 Å, Ca₂P₂ at 2.4 Å", "SrTiO₃ ends, before relaxing and in one cell of its face, in O, SrTiO at 1.4 Å, O₂ at 2.8 Å (the cut goes through a plane of O₂, and leaves it partly filled, with O)"], "other_endings": [], "bonding": "shortest distance across 1.68 Å (O–P, the film's atom first); contacts within 1.17 times their covalent radii and 0.7 Å of both atoms' shortest: O–P 2.3 per nm² at 1.68 Å, O–Ca 9.2 per nm² at 2.25–2.40 Å, Ti–P 2.3 per nm² at 3.07 Å, Sr–P 2.3 per nm² at 3.31 Å", "structure": {"cell_A": [[5.704, 0.0, 0.0], [0.0, 7.626, 0.0], [0.0, 0.0, 57.6]], "symbols": "Ca P P Ca Ca Ca P P Ca P P Ca Ca P P Ca Ca Ca P P Ca P P Ca Ca P P Ca Ca Ca P P Ca P P Ca Ca P P Ca Ca Ca P P Ca P P Ca O Sr Ti O O O Sr Ti O O O Sr Ti O O O Sr Ti O O O Sr Ti O O O Sr Ti O O O Sr Ti O O O Sr Ti O O O Sr Ti O O O Sr Ti O O O Sr Ti O O O Sr Ti O O O Sr Ti O O O Sr Ti O O", "substrate_atoms": 48, "positions_from_the_learned_potential_A": [[2.85, 5.47, 6.59], [4.59, 7.57, 6.62], [1.1, 7.57, 6.62], [0.0, 2.43, 6.87], [5.7, 6.14, 8.83], [2.85, 1.05, 8.76], [3.98, 3.79, 8.71], [1.73, 3.79, 8.71], [0.0, 2.62, 10.82], [4.56, 0.0, 10.97], [1.15, 0.0, 10.97], [2.85, 5.18, 11.13], [2.85, 1.36, 13.01], [4.56, 3.81, 13.17], [1.15, 3.81, 13.17], [0.0, 6.45, 13.34], [0.0, 2.35, 15.37], [2.85, 4.9, 15.37], [3.97, 7.63, 15.37], [1.73, 7.63, 15.37], [0.0, 6.45, 17.41], [4.56, 3.81, 17.58], [1.15, 3.81, 17.58], [2.85, 1.36, 17.73], [2.85, 5.18, 19.62], [4.56, 7.63, 19.78], [1.15, 7.63, 19.78], [0.0, 2.64, 19.94], [0.0, 6.16, 21.98], [2.85, 1.09, 21.98], [3.97, 3.81, 21.98], [1.73, 3.81, 21.98], [0.0, 2.64, 24.01], [4.56, 0.0, 24.18], [1.15, 0.0, 24.18], [2.85, 5.18, 24.34], [2.85, 1.36, 26.17], [4.54, 3.8, 26.41], [1.16, 3.8, 26.38], [5.7, 6.41, 26.49], [0.05, 2.28, 28.5], [2.81, 4.87, 28.58], [3.95, 7.59, 28.43], [1.7, 7.58, 28.6], [5.5, 6.46, 30.42], [4.67, 3.76, 30.65], [1.18, 3.82, 30.89], [3.01, 1.36, 30.82], [4.45, 3.25, 51.01], [5.67, 1.35, 49.9], [3.02, 3.25, 50.01], [2.49, 1.35, 50.16], [1.07, 3.26, 48.62], [3.93, 3.25, 48.45], [2.72, 1.35, 47.15], [5.59, 3.25, 47.17], [5.44, 1.35, 47.18], [4.06, 3.25, 45.79], [1.21, 3.25, 45.79], [5.49, 1.35, 44.41], [2.63, 3.25, 44.41], [2.63, 1.35, 44.41], [1.21, 3.25, 43.03], [4.06, 3.25, 43.03], [2.63, 1.35, 41.65], [5.49, 3.25, 41.65], [5.49, 1.35, 41.65], [4.06, 3.25, 40.28], [1.21, 3.25, 40.28], [5.49, 1.35, 38.9], [2.63, 3.25, 38.9], [2.63, 1.35, 38.9], [1.22, 3.31, 37.43], [4.07, 3.22, 37.49], [2.61, 1.37, 36.24], [5.45, 3.24, 36.17], [5.6, 1.35, 36.11], [3.92, 3.09, 34.74], [1.1, 3.3, 34.57], [5.5, 1.36, 33.49], [2.59, 3.27, 33.4], [2.26, 1.31, 33.02], [4.11, 3.05, 32.06], [4.45, 7.07, 51.01], [5.67, 5.16, 49.9], [3.02, 7.07, 50.01], [2.49, 5.16, 50.16], [1.07, 7.07, 48.62], [3.93, 7.07, 48.45], [2.72, 5.16, 47.15], [5.59, 7.07, 47.17], [5.44, 5.16, 47.18], [4.06, 7.07, 45.79], [1.21, 7.07, 45.79], [5.49, 5.16, 44.41], [2.63, 7.07, 44.41], [2.63, 5.16, 44.41], [1.21, 7.07, 43.03], [4.06, 7.07, 43.03], [2.63, 5.16, 41.65], [5.49, 7.07, 41.65], [5.49, 5.16, 41.65], [4.06, 7.07, 40.28], [1.21, 7.07, 40.28], [5.49, 5.16, 38.9], [2.63, 7.07, 38.9], [2.63, 5.16, 38.9], [1.26, 7.01, 37.41], [4.11, 7.09, 37.51], [2.64, 5.15, 36.18], [5.52, 7.07, 36.17], [5.35, 5.16, 36.02], [3.94, 7.26, 34.82], [1.08, 7.0, 34.52], [5.38, 5.1, 33.49], [2.79, 7.08, 33.45], [2.76, 5.18, 33.41], [4.18, 7.27, 32.1]], "relaxed_positions_A": [[2.85, 5.47, 6.59], [4.59, 7.57, 6.62], [1.1, 7.57, 6.62], [0.0, 2.43, 6.87], [5.7, 6.14, 8.83], [2.85, 1.05, 8.76], [3.98, 3.79, 8.71], [1.73, 3.79, 8.71], [0.0, 2.62, 10.82], [4.56, 0.0, 10.97], [1.15, 0.0, 10.97], [2.85, 5.18, 11.13], [2.85, 1.36, 13.01], [4.56, 3.81, 13.17], [1.15, 3.81, 13.17], [0.0, 6.45, 13.34], [0.0, 2.35, 15.37], [2.85, 4.9, 15.37], [3.97, 7.63, 15.37], [1.73, 7.63, 15.37], [0.0, 6.45, 17.41], [4.56, 3.81, 17.58], [1.15, 3.81, 17.58], [2.85, 1.36, 17.73], [2.85, 5.18, 19.62], [4.56, 7.63, 19.78], [1.15, 7.63, 19.78], [0.0, 2.64, 19.94], [0.0, 6.16, 21.98], [2.85, 1.09, 21.98], [3.97, 3.81, 21.98], [1.73, 3.81, 21.98], [0.0, 2.64, 24.01], [4.56, 0.0, 24.18], [1.15, 0.0, 24.18], [2.85, 5.18, 24.34], [2.85, 1.37, 26.18], [4.55, 3.8, 26.39], [1.15, 3.8, 26.37], [5.7, 6.42, 26.51], [0.05, 2.29, 28.52], [2.79, 4.87, 28.6], [3.93, 7.6, 28.44], [1.71, 7.6, 28.6], [5.49, 6.47, 30.46], [4.65, 3.77, 30.64], [1.13, 3.86, 30.85], [3.02, 1.35, 30.88], [4.45, 3.26, 51.06], [5.67, 1.36, 49.95], [3.02, 3.26, 50.07], [2.49, 1.36, 50.21], [1.07, 3.26, 48.67], [3.93, 3.26, 48.5], [2.72, 1.35, 47.2], [5.59, 3.26, 47.23], [5.44, 1.35, 47.23], [4.06, 3.26, 45.84], [1.21, 3.26, 45.84], [5.49, 1.35, 44.46], [2.63, 3.26, 44.46], [2.63, 1.35, 44.46], [1.21, 3.26, 43.09], [4.06, 3.26, 43.09], [2.63, 1.35, 41.71], [5.49, 3.26, 41.71], [5.49, 1.35, 41.71], [4.06, 3.26, 40.33], [1.21, 3.26, 40.33], [5.49, 1.35, 38.95], [2.63, 3.26, 38.95], [2.63, 1.35, 38.95], [1.22, 3.32, 37.49], [4.08, 3.22, 37.54], [2.6, 1.37, 36.3], [5.46, 3.25, 36.23], [5.63, 1.35, 36.14], [3.93, 3.07, 34.77], [1.12, 3.32, 34.61], [5.51, 1.36, 33.56], [2.61, 3.28, 33.47], [2.26, 1.32, 33.05], [4.12, 3.06, 32.07], [4.45, 7.07, 51.06], [5.67, 5.17, 49.95], [3.02, 7.07, 50.07], [2.49, 5.17, 50.21], [1.07, 7.08, 48.67], [3.93, 7.07, 48.5], [2.72, 5.17, 47.2], [5.59, 7.07, 47.23], [5.44, 5.17, 47.23], [4.06, 7.07, 45.84], [1.21, 7.07, 45.84], [5.49, 5.17, 44.46], [2.63, 7.07, 44.46], [2.63, 5.17, 44.46], [1.21, 7.07, 43.09], [4.06, 7.07, 43.09], [2.63, 5.17, 41.71], [5.49, 7.07, 41.71], [5.49, 5.17, 41.71], [4.06, 7.07, 40.33], [1.21, 7.07, 40.33], [5.49, 5.17, 38.95], [2.63, 7.07, 38.95], [2.63, 5.17, 38.95], [1.25, 7.01, 37.47], [4.11, 7.1, 37.55], [2.63, 5.17, 36.24], [5.5, 7.07, 36.23], [5.33, 5.16, 36.05], [3.94, 7.28, 34.85], [1.12, 7.0, 34.56], [5.39, 5.12, 33.55], [2.78, 7.09, 33.49], [2.8, 5.18, 33.43], [4.2, 7.29, 32.11]], "largest_force_eV_per_A": 0.039}, "notes_on_the_results": {"warnings": ["The slab of SrTiO₃ carries a field, by which its levels are put 0.34 eV lower at the interface than in its middle. The values are less sure for that.", "SrTiO₃'s bare levels, and so the dipole, are those of its partly filled plane, and may be far from a real surface's. So may the line-up, where the crystals hardly bond.", "The joined cell has next to no gap in r²SCAN, so the offsets depend on how the states there are filled."]}, "run_times": ["structure search with the learned potential PET-MAD and D3 (118 atoms): 227 s on 16 vCPUs (AMD EPYC).", "r²SCAN+rVV10 potentials and edges of a bulk crystal in our DFT code, 2 runs (5 to 12 atoms): 4 to 6 s each on 16 vCPUs (AMD EPYC).", "HSE06 band edges of a bulk crystal in our DFT code, 2 runs (5 to 12 atoms): 5 to 13 s each on 16 vCPUs (AMD EPYC, Intel Xeon).", "r²SCAN+rVV10 relaxation of a slab in our DFT code, 3 runs (48 to 118 atoms): 46 to 298 s each on 16 vCPUs (AMD EPYC, Intel Xeon).", "r²SCAN+rVV10 single point of a slab in our DFT code, 3 runs (48 to 118 atoms): 31 to 211 s each on 16 vCPUs (AMD EPYC)."]}